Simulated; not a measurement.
{"formula": "LaMnIn4", "space_group": "Pmma", "property": "Bader charges", "method": {"name": "r²SCAN, with Bader's analysis of the density", "program": "our DFT code", "known_error": "In our tests on over 100 crystals, our DFT code's and VASP's mean charges of an element differed by 0.01 e in the median, and by about 0.3 e at most, in perchlorates, where our DFT code's match a calculation with all the electrons."}, "notes": ["Sites are numbered by element in the order of the structure's list, and are given only where an element's atoms differ by 0.05 e or more.", "A Bader charge is not an oxidation state: in a salt it's usually smaller, and in an alloy it also counts how the atoms share the space.", "Our own script averages the atoms' charges, and gives any maximum of the density on a bond between two like atoms of a non-metal or metalloid to those atoms.", "Electrons between the atoms, as in an electride, count as an atom's unless the density has a maximum there.", "The remaining notes are on the crystal's structure and ground state.", "r²SCAN can give a metal moments that are too large, or that the real one lacks, and can choose the wrong order."], "caution": "The crystal's structure or ground state is in some doubt; see the notes after the results.", "structure": {"cell": {"a": 8.526, "b": 4.508, "c": 7.653}, "sites": [["La", "2e", 0.25, 0, 0.3743], ["Mn", "2e", 0.25, 0, 0.7907], ["In", "2a", 0, 0, 0], ["In", "2f", 0.25, 0.5, 0.0527], ["In", "4j", 0.0668, 0.5, 0.6793]], "relaxed_in": "r²SCAN", "starting_structure": "a guess, made by putting other elements into a structure that a learned potential had relaxed, and scaling its cell"}, "values": {"mean_charges_e": {"La": 1.35, "Mn": 0.07, "In": -0.35}, "charges_of_unlike_sites_e": {"In1": -0.24, "In2": -0.28, "In3": -0.45}, "mean_basin_volumes_Å3": {"La": 25.4, "Mn": 16.6, "In": 26.2}}, "ground_state": {"method": "r²SCAN", "program": "our DFT code", "energy_above_hull_meV_per_atom": 75, "magnetic_order": "antiferromagnetic"}, "notes_on_the_results": {"notes": ["The remaining notes are on the crystal's structure and ground state.", "Another structure of this formula, one built by analogy with a form of LaNiIn₄, in space group Cmcm, lies 40 meV per atom below the crystal."]}, "run_times": {"this_property": ["Our DFT code, r²SCAN single point with Bader charges (12 atoms, 320 k-points, spin-polarised): 1.7 min on 16 vCPUs (AMD EPYC)."]}}